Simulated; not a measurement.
{"series": "Adsorption of BF3 on wurtzite ZnO(10-10)", "what_changes": "how the surface is ended", "about": "These values are gathered from the members' own records, and the series may have further members that aren't given here. A pair of members is compared in the methods that have both. The methods disagree on it if two put it in opposite orders, each by more than any stated margin, and it's otherwise too close to tell if one is within that margin. Signs are counted likewise. A percentage is null where the mean size is within the margin. Agreement between methods doesn't show that they're right.", "quantities": [{"quantity": "adsorption energy, in eV", "methods_and_checks": ["Plane-wave PAW DFT, with one adsorbate in a periodic slab's cell. A learned potential proposed the poses, r²SCAN+rVV10 relaxed the best, and the other functionals took its lowest structure, which they relaxed again on metals and left as it was elsewhere, so another form may be lower in them. Each value is for the lowest structure found in which the adsorbate stays whole, counted from the clean slab and the free adsorbate, and is negative for binding. A member that reacted in every start, or in effect in its lowest structure, is missing. Reactions weren't searched for and no barrier was calculated, so a member with no remark on a lower product may be only metastable too. Members can also differ in their cell, as each one's coverage shows, and unlike surfaces in their slab's thickness and in how fully they're ended."], "members": [{"member": "bare wurtzite ZnO(10-10)", "note": "0.7 per nm²; B bonded to the surface's O at 1.49 Å; its class is unchecked against measurements", "r²SCAN+rVV10": -1.9, "rev-vdW-DF2": -1.57, "RPBE-D3": -1.49, "HSE06-D3": -1.85, "ωB97M-V": -1.96}, {"member": "fluorinated wurtzite ZnO(10-10), with 11.9 F per nm²", "note": "0.7 per nm²; B bonded to the surface's O at 1.50 Å; counted from a metastable form of the clean slab; its class is unchecked against measurements", "r²SCAN+rVV10": -1.31, "rev-vdW-DF2": -0.78, "RPBE-D3": -0.44, "HSE06-D3": -0.98, "ωB97M-V": -1.21}, {"member": "hydroxylated wurtzite ZnO(10-10), with 3.0 terminal OH, 3.0 bridging OH and 3.0 H₂O per nm²", "note": "0.7 per nm²; B bonded to the surface's O at 1.48 Å, hydrogen-bonded; its class is unchecked against measurements", "r²SCAN+rVV10": -1.59, "rev-vdW-DF2": -1.34, "RPBE-D3": -1.19, "HSE06-D3": -1.53, "ωB97M-V": -1.56}], "agreement": {"margin": 0.05, "all methods": {"on_each_member's_sign": {"agree": 3, "disagree": 0}, "on_each_pair's_order": {"agree": 3, "disagree": 0}}, "rev-vdW-DF2 against r²SCAN+rVV10": {"on_each_member's_sign": {"agree": 3, "disagree": 0}, "on_each_pair's_order": {"agree": 3, "disagree": 0}, "mean_difference": 0.37, "mean_absolute_difference_as_percent_of_the_mean_size": 23.1, "mean_absolute_difference_in_changes_between_members_as_percent_of_their_mean_size": 47.5}, "RPBE-D3 against r²SCAN+rVV10": {"on_each_member's_sign": {"agree": 3, "disagree": 0}, "on_each_pair's_order": {"agree": 3, "disagree": 0}, "mean_difference": 0.56, "mean_absolute_difference_as_percent_of_the_mean_size": 35.0, "mean_absolute_difference_in_changes_between_members_as_percent_of_their_mean_size": 79.7}, "HSE06-D3 against r²SCAN+rVV10": {"on_each_member's_sign": {"agree": 3, "disagree": 0}, "on_each_pair's_order": {"agree": 3, "disagree": 0}, "mean_difference": 0.147, "mean_absolute_difference_as_percent_of_the_mean_size": 9.2, "mean_absolute_difference_in_changes_between_members_as_percent_of_their_mean_size": 47.5}, "ωB97M-V against r²SCAN+rVV10": {"on_each_member's_sign": {"agree": 3, "disagree": 0}, "on_each_pair's_order": {"agree": 3, "disagree": 0}, "mean_difference": 0.0233, "mean_absolute_difference_as_percent_of_the_mean_size": 4.0, "mean_absolute_difference_in_changes_between_members_as_percent_of_their_mean_size": 27.1}}}]}